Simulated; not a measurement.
{"title": "N (adatom) + Si (top layer) → N (top layer) + Si (adatom), on Si(001)-2×1, strained by −1.5% in its plane", "sort": "incorporation of an adatom", "process": "epitaxy on Si from the vapour, or its doping, pretreatment or contamination", "equation": "N (adatom) + Si (top layer) → N (top layer) + Si (adatom)", "surface": "Si(001)-2×1, strained by −1.5% in its plane: rows of dimers, eight to a cell. It is clean.", "series": [{"series": "incorporation of an adatom, as the strain changes (dopant: N; crystal: Si; face: (001)-2×1; cover: none)", "what_changes": "the strain", "here": "strained by −1.5% in its plane"}, {"series": "incorporation of an adatom, as the dopant changes (crystal: Si; face: (001)-2×1; cover: none; strain: strained by −1.5% in its plane)", "what_changes": "the dopant", "here": "N"}], "method": {"slab": "The slab has 7 atomic layers, and was built, before its strain, at the bulk's r²SCAN+rVV10 lattice constants. Its lowest two layers are held, as is the underside's ending of H. The top's reconstruction and cover were chosen, and weren't tested against others. For this record DFT relaxed all but the 64 held atoms of the slab's 145 (Si₁₁₂NH₃₂), in a periodic cell of 15.14 by 15.14 Å at 90° (2.29 nm²) that is 22.5 Å high.", "dft": "Plane-wave PAW DFT in our DFT code, with a cutoff of 510 eV (around which the plane waves fade out), the single k-point (0.25, 0.25), Gaussian smearing of 0.02 eV and a dipole correction. Structures were converged on r²SCAN+rVV10's own forces, to 0.03 eV/Å unless a doubt says otherwise, by our optimiser, in which a learned potential only chooses the next point. Each energy is then a single point with a search for lower electronic states, magnetic ones included. The values in HSE06-D3(BJ), rev-vdW-DF2 and RPBE are such single points on r²SCAN+rVV10's structures, and not those methods' own minima or saddles. RPBE has no dispersion term, so can put a state that dispersion binds, as it does a large adsorbed molecule, far too high.", "search": "Where a state's sites or forms were searched, that was done with the potential PET-MAD (PET-MAD-S 1.6, learned from r²SCAN without spin), with D3(BJ) added. DFT relaxed the lowest few, and its lowest is given, passing over any that were seen to have split or swapped atoms. A lower form may exist.", "warnings": "The optimiser's points go through the program's interface for dynamics, which can warn of a trajectory's energy whenever the search jumps to an unrelated structure. A real change of electronic state at a given structure shows against its single point, and is then listed as a doubt."}, "known_errors": ["This sort of energy hasn't been checked against measurements.", "On our structures, mostly of non-metals, VASP's single points repeated 133 of r²SCAN+rVV10's barriers to 0.008 eV on average (1% of their mean size), and 159 reaction energies to 0.012 eV (1%). A finer k-mesh moved such values by under 0.01 eV on average (under 1%), and by 0.17 eV at most.", "Energies are electronic ones, extrapolated to no smearing, with no zero-point, thermal or entropy terms and no spin–orbit coupling. They hold for this slab and coverage, and the slab's size wasn't varied for this case."], "values": [{"quantity": "incorporation energy", "definition": "The change in energy as an adatom of N and one Si atom of the top layer swap roles, which is negative where that is favoured. Each adatom is in the lowest place that was found near the site, other than those in which it enters the lattice, which can be lower. No path between the two was calculated.", "eV": {"r²SCAN+rVV10": -0.66, "HSE06-D3(BJ)": -0.57, "rev-vdW-DF2": -0.61, "RPBE": -0.61}, "agreement": "The slab's 3 methods with dispersion agree on the sign, and span 0.09 eV, or 14% of r²SCAN+rVV10's value. RPBE, without dispersion, has the same sign as r²SCAN+rVV10."}], "notes": ["HSE06-D3(BJ)'s values are less sure, since the program warned of the state “N as an adatom” and the state “N in the top layer, and the Si atom that it displaced as an adatom nearby” (dispersion reference change)."], "states": {"about": "All of these are r²SCAN+rVV10's, unless a key names another method. An atom's number is its place in the cell, and a bonded neighbour is any atom within about 1.3 times the sum of the covalent radii, which at a saddle can be a mere contact. Bader's charges are left out where their basins were doubtful, and on a slab with covalent bonds between like atoms, where their signs can mislead. Löwdin's are on another scale, and are too positive by the electrons that their orbitals miss, as their mean shows. Atoms' moments are Hirshfeld's. A slab's gap and edges are those of the whole thin slab at its k-points, surface states and underside included, so they aren't the material's own. Those points omit Γ, so they can overstate even the slab's gap, and serve only to compare states. The dipole is the whole cell's, and is positive where its positive end is on top.", "each": [{"state": "N as an adatom", "formula": "Si₁₁₂NH₃₂", "forms_relaxed_by_dft": 3, "bonded_neighbours_Å": {"N145": "Si12 1.63, Si11 1.66", "Si11": "N145 1.66, Si27 2.36, Si23 2.36"}, "loewdin_charges_e": {"N145": -0.9, "Si11": 0.59, "mean of all atoms": 0.04}, "moments_muB": {"cell": 1.0, "Si11": 0.46}, "gap_eV": {"r²SCAN+rVV10": 0.44, "HSE06-D3(BJ)": 0.74}, "band_edges_from_the_vacuum_eV": {"r²SCAN+rVV10": {"highest_filled": -5.11, "lowest_empty": -4.67}, "HSE06-D3(BJ)": {"highest_filled": -5.2, "lowest_empty": -4.46}}, "dipole_e_Å": -0.35, "positions_Å": "Si11 7.97 7.57 15.24; Si12 10.82 7.57 14.89; Si23 7.60 5.68 13.87; Si27 7.60 9.46 13.87; N145 9.51 7.57 15.87"}, {"state": "N in the top layer, and the Si atom that it displaced as an adatom nearby", "formula": "Si₁₁₂NH₃₂", "forms_relaxed_by_dft": 8, "bonded_neighbours_Å": {"Si145": "Si12 2.33, Si28 2.39, Si16 2.39", "N11": "Si12 1.79, Si27 1.80, Si23 1.82"}, "loewdin_charges_e": {"Si145": -0.03, "N11": -0.88, "mean of all atoms": 0.04}, "moments_muB": {"cell": 1.0, "Si15": 0.56}, "gap_eV": {"r²SCAN+rVV10": 0.71, "HSE06-D3(BJ)": 1.08}, "band_edges_from_the_vacuum_eV": {"r²SCAN+rVV10": {"highest_filled": -5.27, "lowest_empty": -4.57}, "HSE06-D3(BJ)": {"highest_filled": -5.43, "lowest_empty": -4.36}}, "dipole_e_Å": -0.25, "positions_Å": "N11 8.28 7.55 14.45; Si12 10.02 7.68 14.88; Si16 10.55 11.18 15.08; Si23 7.77 5.91 13.84; Si27 7.72 9.13 13.80; Si28 11.31 9.43 13.65; Si145 11.41 9.16 16.03"}]}, "run_times": ["relaxations with the learned potential PET-MAD and D3(BJ), 2 runs (145 atoms): 194 to 662 s each on 8 vCPUs (AMD EPYC, Intel Xeon).", "r²SCAN+rVV10 relaxation in our DFT code, with the learned potential PET-MAD choosing the steps, 11 runs (145 atoms): 306 to 762 s each on 16 vCPUs (AMD EPYC, Intel Xeon).", "r²SCAN+rVV10 single point in our DFT code, with a search for lower electronic states, 11 runs (145 atoms): 159 to 403 s each on 16 vCPUs (AMD EPYC).", "rev-vdW-DF2 single point in our DFT code, with a search for lower electronic states, 2 runs (145 atoms): 138 to 157 s each on 16 vCPUs (AMD EPYC).", "RPBE single point in our DFT code, with a search for lower electronic states, 2 runs (145 atoms): 81 to 152 s each on 16 vCPUs (AMD EPYC).", "HSE06-D3(BJ) single point in our DFT code, with a search for lower electronic states, 2 runs (145 atoms): 20 to 21 s each on one H200."]}